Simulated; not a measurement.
{"material": "R-3m Bi(01-12) on P2₁/m TiS₃(001)", "family": "metals on semiconductors and insulators", "design": {"substrate": "TiS3", "film": "Bi", "fit": 1}, "method": "One abrupt interface between two stoichiometric slabs in vacuum, at 0 K, with the film strained to the substrate. Indices are on the axes of each space group's standard setting. Each crystal was relaxed beforehand in r²SCAN+rVV10 in VASP. The learned potential PET-MAD ranked its faces and endings, and with D3 chose the arrangement, and but for magnetic metals and some other magnets set the film's thinning and inner displacements and each slab's far face, which DFT holds as they are. r²SCAN+rVV10 in our DFT code (PAW, 480 eV, dipole correction) relaxed up to 6 Å on each side of the interface, and the same atoms of each slab alone, for up to three pairs of endings. The values are those of the pair with the highest work of separation less the cost of its two cuts, which is the potential's less what the bare slabs gain in DFT. Band edges are those of the unstrained bulk crystals in HSE06, plus any spin–orbit shift from r²SCAN in VASP, lined up by the atoms' potentials in each slab's middle, and followed to the interface along any field there.", "check_against_measurements": {"summary": "The barriers were compared with published measurements on 249 pairs, whatever face was measured and with a pair's two barriers related by its measured gap, and were 0.45 eV off for electrons and 0.53 for holes (root mean square), with the largest misses on wide gaps. Their differences between two substrates under one metal beat predicting none, though for electrons only narrowly without the gaps of over 5 eV, but those between two metals on one substrate didn't: they were 0.44 eV off against 0.38, though 70% of those measured at 0.2 eV or more had the right sign. The works were compared with those of 62 pairs, mostly from liquid drops on ceramics or glass and then raised by 28% (the median by which the solid metals' calculated surface energies exceed their liquids' measured surface tensions), and were 0.76 J/m² too high on average, most of all on nitrides, SiC and diamond, and their differences were worse than predicting none (1.04 against 0.54 J/m²). The dipole is unchecked. Where two metals' barriers were calculated to differ by 0.65 eV or more, the measured difference was typically a third of that, so a ranking of metals is the calculation's, and may not hold in real contacts. The 25 electron barriers that were calculated at 0.6 eV or less, with 1.5 eV or more for holes, were 0.5 eV too low on average. About a fifth of the library was added after this comparison: most of its magnets, ordered alloys and semimetals, every crystal of over 24 atoms, and those with Pr, Nd or a noble gas. Eleven electron barriers with those metals, seven of them Cr's, were then 0.77 eV off, or 0.43 without Cr on BN, which was 2.2 eV too low. Three more were stopped unfinished.", "properties": {"electron barrier": {"bar": "missed, with an error in a change of substrate of 0.63 eV, against a bar of 0.40 and 1.31 for predicting no change", "least_change_taken_as_resolved": "0.65 eV"}, "hole barrier": {"bar": "missed, with an error in a change of substrate of 0.80 eV, against a bar of 0.40 and 1.71 for predicting no change", "least_change_taken_as_resolved": "0.8 eV"}}, "failed": {"a barrier's change between two metals on one substrate": "an error of 0.44 eV, against a bar of 0.40 and 0.38 for predicting no change", "work of separation": "an error in a change of 1.04 J/m², against a bar of 0.45 and 0.54 for predicting no change"}}, "known_limit": "Against measurements of liquid metals on crystals with a gap, this method's works of separation did worse than predicting no change. They are those of ideal, clean faces, and can be many times the measured ones, above all on diamond, SiC and nitrides.", "warnings": ["So thin a slab of Bi(01-12) tends to pair its four planes into two bilayers, and then lacks the bulk's interior.", "Nothing tests how far the two crystals would react in time, or whether this interface could be grown. Other faces, endings or oxygen contents can give very different values."], "caution": "Some of these results are doubtful; see the notes after them.", "substrate": {"formula": "TiS3", "space_group": "P2_1/m", "lattice_lengths_A": [4.988, 3.403, 8.81], "face": "(001)", "cells_in_the_ending": 1, "outer_planes_before_relaxing": "S₂, Ti at 1.5 Å, S at 2.4 Å", "on_the_relaxed_bare_face": "each element's outermost atom lies at a depth of 0.0 Å for S and 1.5 Å for Ti", "hse06_gap_eV": 1.09, "r2scan_rvv10_gap_without_spin_orbit_coupling_eV": 0.49, "spin_orbit_coupling_included": false, "bare_ionisation_energy_eV": 5.85, "bare_electron_affinity_eV": 4.76}, "film": {"formula": "Bi", "space_group": "R-3m", "lattice_lengths_A": [4.524, 4.524, 12.052], "face": "(01-12)", "cells_in_the_ending": 1, "outer_planes_before_relaxing": "Bi₂, Bi₂ at 3.4 Å", "note": "The lattice lengths are the unstrained crystal's, and the bare levels the strained film's.", "bare_work_function_eV": 4.02}, "fit": "3 cells of Bi(01-12) on 4 of TiS₃(001), with [01-1-1] along [100], in 67.9 Å² and 120 atoms; the film is strained by +4.1% and +0.3% in the plane and −0.8% along its normal", "values": {"electron_barrier_eV": 0.24, "hole_barrier_eV": 0.84, "work_of_separation_J_per_m2": 0.4, "shortest_distance_across_A": 3.44, "interface_dipole_eV": -0.99}, "standard_errors": {"electron_barrier_eV": 0.2, "hole_barrier_eV": 0.2, "interface_dipole_eV": 0.2}, "definitions": {"electron_barrier_eV": "The substrate's conduction edge less the Fermi level.", "hole_barrier_eV": "The Fermi level less the substrate's valence edge.", "work_of_separation_J_per_m2": "The energy to part the interface into two relaxed slabs, with the film still strained.", "shortest_distance_across_A": "The shortest distance between an atom of the substrate and one of the film.", "interface_dipole_eV": "How far joining raises the film's levels against the substrate's, from where a common vacuum level puts them.", "standard_errors": "Rough allowances for tied endings, a field in a slab, charge in r²SCAN's bands or a semimetal's gap on the k-mesh. They aren't statistical, and leave out the method's own error."}, "search": ["the learned potential PET-MAD, with D3's dispersion, relaxed 32 placings, and has a work of separation of 0.44 J/m² for this one", "TiS₃ ends, before relaxing and in one cell of its face, in S₂, Ti at 1.5 Å, S at 2.4 Å", "Bi ends, before relaxing and in one cell of its face, in Bi₂, Bi₂ at 3.4 Å"], "other_endings": [], "bonding": "shortest distance across 3.44 Å (Bi–S, the film's atom first); contacts within 1.17 times their covalent radii and 0.7 Å of both atoms' shortest: none", "structure": {"cell_A": [[0.0, 4.988, 0.0], [-13.611, 0.0, 0.0], [0.0, 0.0, 50.4]], "symbols": "S S Ti S S Ti S S S S Ti S S Ti S S S S Ti S S Ti S S S S Ti S S Ti S S S S Ti S S Ti S S S S Ti S S Ti S S S S Ti S S Ti S S S S Ti S S Ti S S S S Ti S S Ti S S S S Ti S S Ti S S S S Ti S S Ti S S S S Ti S S Ti S S Bi Bi Bi Bi Bi Bi Bi Bi Bi Bi Bi Bi Bi Bi Bi Bi Bi Bi Bi Bi Bi Bi Bi Bi", "substrate_atoms": 96, "positions_from_the_learned_potential_A": [[-9.35, 4.88, 7.19], [-9.36, 1.92, 7.2], [-7.66, 0.9, 8.69], [-7.66, 3.4, 9.59], [-9.36, 0.9, 10.45], [-9.36, 3.39, 11.35], [-7.66, 2.37, 12.84], [-7.66, 4.4, 12.87], [-9.36, 1.03, 15.9], [-9.36, 3.06, 15.93], [-7.66, 2.03, 17.42], [-7.66, 4.53, 18.31], [-9.36, 2.03, 19.19], [-9.36, 4.53, 20.09], [-7.66, 3.51, 21.58], [-7.66, 0.55, 21.6], [-9.36, 2.17, 24.64], [-9.36, 4.2, 24.66], [-7.66, 3.17, 26.15], [-7.65, 0.68, 27.05], [-9.36, 3.17, 27.92], [-9.36, 0.67, 28.8], [-7.66, 4.65, 30.33], [-7.65, 1.7, 30.29], [-5.95, 4.88, 7.19], [-5.96, 1.92, 7.2], [-4.25, 0.9, 8.69], [-4.25, 3.4, 9.59], [-5.95, 0.9, 10.45], [-5.96, 3.39, 11.35], [-4.25, 2.37, 12.84], [-4.25, 4.4, 12.87], [-5.96, 1.03, 15.9], [-5.96, 3.06, 15.93], [-4.25, 2.03, 17.42], [-4.25, 4.53, 18.31], [-5.96, 2.03, 19.19], [-5.96, 4.53, 20.09], [-4.25, 3.51, 21.58], [-4.25, 0.55, 21.6], [-5.96, 2.17, 24.64], [-5.96, 4.2, 24.66], [-4.25, 3.17, 26.15], [-4.25, 0.68, 27.05], [-5.95, 3.17, 27.92], [-5.95, 0.67, 28.8], [-4.24, 4.65, 30.32], [-4.26, 1.7, 30.3], [-2.55, 4.88, 7.19], [-2.56, 1.92, 7.2], [-0.85, 0.9, 8.69], [-0.85, 3.4, 9.59], [-2.55, 0.9, 10.45], [-2.55, 3.39, 11.35], [-0.85, 2.37, 12.84], [-0.85, 4.4, 12.87], [-2.55, 1.03, 15.9], [-2.55, 3.06, 15.93], [-0.85, 2.03, 17.42], [-0.85, 4.53, 18.31], [-2.55, 2.03, 19.19], [-2.55, 4.53, 20.09], [-0.85, 3.51, 21.58], [-0.85, 0.55, 21.6], [-2.55, 2.17, 24.64], [-2.55, 4.2, 24.66], [-0.85, 3.17, 26.15], [-0.85, 0.68, 27.05], [-2.55, 3.17, 27.92], [-2.55, 0.68, 28.8], [-0.84, 4.63, 30.29], [-0.86, 1.68, 30.33], [-12.76, 4.88, 7.19], [-12.77, 1.92, 7.2], [-11.06, 0.9, 8.69], [-11.06, 3.4, 9.59], [-12.76, 0.9, 10.45], [-12.76, 3.39, 11.35], [-11.06, 2.37, 12.84], [-11.06, 4.4, 12.87], [-12.76, 1.03, 15.9], [-12.76, 3.06, 15.93], [-11.06, 2.03, 17.42], [-11.06, 4.53, 18.31], [-12.76, 2.03, 19.19], [-12.76, 4.53, 20.09], [-11.06, 3.51, 21.58], [-11.06, 0.55, 21.6], [-12.76, 2.17, 24.64], [-12.76, 4.2, 24.66], [-11.06, 3.17, 26.15], [-11.06, 0.68, 27.05], [-12.76, 3.17, 27.92], [-12.76, 0.68, 28.8], [-11.07, 4.64, 30.3], [-11.05, 1.69, 30.32], [-5.65, 4.89, 43.21], [-7.92, 1.93, 43.19], [-7.91, 2.34, 40.15], [-5.65, 4.4, 40.16], [-10.22, 4.64, 36.67], [-7.95, 1.71, 36.69], [-7.95, 2.13, 33.66], [-5.68, 4.19, 33.62], [-10.19, 4.89, 43.21], [-12.45, 1.93, 43.19], [-12.45, 2.34, 40.15], [-10.18, 4.4, 40.16], [-1.15, 4.65, 36.69], [-12.49, 1.72, 36.64], [-12.49, 2.16, 33.61], [-10.21, 4.2, 33.65], [-1.11, 4.89, 43.21], [-3.38, 1.93, 43.19], [-3.38, 2.34, 40.15], [-1.11, 4.4, 40.16], [-5.69, 4.64, 36.65], [-3.41, 1.71, 36.67], [-3.4, 2.15, 33.64], [-1.15, 4.22, 33.67]], "relaxed_positions_A": [[-9.35, 4.88, 7.19], [-9.36, 1.92, 7.2], [-7.66, 0.9, 8.69], [-7.66, 3.4, 9.59], [-9.36, 0.9, 10.45], [-9.36, 3.39, 11.35], [-7.66, 2.37, 12.84], [-7.66, 4.4, 12.87], [-9.36, 1.03, 15.9], [-9.36, 3.06, 15.93], [-7.66, 2.03, 17.42], [-7.66, 4.53, 18.31], [-9.36, 2.03, 19.19], [-9.36, 4.53, 20.09], [-7.66, 3.51, 21.58], [-7.66, 0.55, 21.6], [-9.36, 2.17, 24.64], [-9.36, 4.2, 24.66], [-7.66, 3.17, 26.15], [-7.66, 0.67, 27.05], [-9.36, 3.17, 27.93], [-9.36, 0.67, 28.81], [-7.67, 4.66, 30.36], [-7.65, 1.71, 30.28], [-5.95, 4.88, 7.19], [-5.96, 1.92, 7.2], [-4.25, 0.9, 8.69], [-4.25, 3.4, 9.59], [-5.95, 0.9, 10.45], [-5.96, 3.39, 11.35], [-4.25, 2.37, 12.84], [-4.25, 4.4, 12.87], [-5.96, 1.03, 15.9], [-5.96, 3.06, 15.93], [-4.25, 2.03, 17.42], [-4.25, 4.53, 18.31], [-5.96, 2.03, 19.19], [-5.96, 4.53, 20.09], [-4.25, 3.51, 21.58], [-4.25, 0.55, 21.6], [-5.96, 2.17, 24.64], [-5.96, 4.2, 24.66], [-4.25, 3.17, 26.15], [-4.25, 0.68, 27.05], [-5.95, 3.17, 27.93], [-5.96, 0.66, 28.81], [-4.23, 4.65, 30.34], [-4.28, 1.71, 30.3], [-2.55, 4.88, 7.19], [-2.56, 1.92, 7.2], [-0.85, 0.9, 8.69], [-0.85, 3.4, 9.59], [-2.55, 0.9, 10.45], [-2.55, 3.39, 11.35], [-0.85, 2.37, 12.84], [-0.85, 4.4, 12.87], [-2.55, 1.03, 15.9], [-2.55, 3.06, 15.93], [-0.85, 2.03, 17.42], [-0.85, 4.53, 18.31], [-2.55, 2.03, 19.19], [-2.55, 4.53, 20.09], [-0.85, 3.51, 21.58], [-0.85, 0.55, 21.6], [-2.55, 2.17, 24.64], [-2.55, 4.2, 24.66], [-0.85, 3.17, 26.15], [-0.85, 0.68, 27.05], [-2.55, 3.17, 27.93], [-2.55, 0.68, 28.81], [-0.84, 4.63, 30.28], [-0.86, 1.68, 30.37], [-12.76, 4.88, 7.19], [-12.77, 1.92, 7.2], [-11.06, 0.9, 8.69], [-11.06, 3.4, 9.59], [-12.76, 0.9, 10.45], [-12.76, 3.39, 11.35], [-11.06, 2.37, 12.84], [-11.06, 4.4, 12.87], [-12.76, 1.03, 15.9], [-12.76, 3.06, 15.93], [-11.06, 2.03, 17.42], [-11.06, 4.53, 18.31], [-12.76, 2.03, 19.19], [-12.76, 4.53, 20.09], [-11.06, 3.51, 21.58], [-11.06, 0.55, 21.6], [-12.76, 2.17, 24.64], [-12.76, 4.2, 24.66], [-11.06, 3.17, 26.15], [-11.06, 0.68, 27.05], [-12.76, 3.17, 27.93], [-12.76, 0.69, 28.81], [-11.08, 4.64, 30.3], [-11.04, 1.69, 30.34], [-5.68, 4.67, 43.17], [-7.95, 1.71, 43.15], [-7.94, 2.11, 40.11], [-5.68, 4.18, 40.11], [-10.23, 4.66, 36.69], [-7.95, 1.73, 36.7], [-7.96, 2.16, 33.68], [-5.69, 4.2, 33.63], [-10.22, 4.67, 43.17], [-12.48, 1.71, 43.15], [-12.48, 2.11, 40.11], [-10.21, 4.18, 40.11], [-1.14, 4.67, 36.71], [-12.49, 1.75, 36.65], [-12.49, 2.18, 33.62], [-10.21, 4.21, 33.66], [-1.14, 4.67, 43.17], [-3.41, 1.71, 43.15], [-3.41, 2.11, 40.11], [-1.14, 4.18, 40.11], [-5.68, 4.65, 36.66], [-3.42, 1.74, 36.67], [-3.4, 2.17, 33.65], [-1.15, 4.22, 33.69]], "largest_force_eV_per_A": 0.023}, "notes_on_the_results": {"warnings": ["The Fermi level has reached r²SCAN's own conduction band, whose carriers hold it back, so the barriers are less sure. The edges are read just behind the relaxed atoms.", "Bi has few states at its Fermi level, which its faces, strain or doping can therefore move, and it's calculated without spin–orbit coupling. On this k-mesh its slab shows a gap of 0.18 eV, within which that level is unsure, and the standard errors allow half of it."]}, "run_times": ["structure search with the learned potential PET-MAD and D3 (120 atoms): 140 s on 16 vCPUs (Intel Xeon).", "r²SCAN+rVV10 potentials and edges of a bulk crystal in our DFT code (8 atoms): 4 s on 16 vCPUs (AMD EPYC).", "HSE06 band edges of a bulk crystal in our DFT code (8 atoms): 6 s on 16 vCPUs (AMD EPYC).", "r²SCAN+rVV10 relaxation of a slab in our DFT code, 3 runs (24 to 120 atoms): 24 to 264 s each on 16 vCPUs (AMD EPYC, Intel Xeon).", "r²SCAN+rVV10 single point of a slab in our DFT code, 2 runs (96 to 120 atoms): 148 to 354 s each on 60 vCPUs (Intel Xeon).", "r²SCAN+rVV10 single point of a slab in our DFT code (24 atoms): 91 s on 16 vCPUs (Intel Xeon)."]}